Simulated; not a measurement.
{"material": "perovskite CaTiO₃ with 6 La for Ca and 6 Al for Ti in 8 formula units, with its cations in a quasi-random order, stress-free", "wanted": "its energy against competing phases", "series": ["perovskite CaTiO₃ with n times 1 La for Ca and 1 Al for Ti, with its cations in a quasi-random order, stress-free: the share changes", "perovskite ATiO₃ with 6 La for A and 6 Al for Ti in 8 formula units, with its cations in a quasi-random order, stress-free: A changes", "perovskite CaTiO₃ with 6 M for Ca and 6 Al for Ti in 8 formula units, with its cations in a quasi-random order, stress-free: M changes"], "method": "Plane-wave PAW DFT in VASP 6.6.1 (a patched build, r10), at 0 K and without spin, in a neutral periodic cell, Ca₂La₆Ti₂Al₆O₂₄. It has a cutoff of 600 eV, mostly the GW potentials, a correction for Pulay stress, and 8 k-points, moved a quarter of a step off Γ. Its cations' order is the one in that cell whose pair correlations are nearest to a random alloy's. The learned potential PET-MAD searched for distortions from 34 shaken starts, and PBEsol relaxed its lowest 2 minima and went on from the lowest. As the cell repeats, its remaining Ca and Ti atoms form endless rows of sites under 4 Å apart. Each functional relaxed the atoms and the lattice itself, and went on downhill wherever a vibration at Γ was unstable, alone or with a strain, whose stiffness was taken from the learned potential. So only distortions with this cell's period were tried. Each other phase has its own search and relaxations, in a cell and on a k-mesh of its own. HSE06's energies are for the r²SCAN+rVV10 structures, as PBEsol's on a fine k-mesh plus the hybrid's change from it on a coarse one.", "definitions": "A formula unit is that of the undoped host, CaTiO₃, with its share of any added or missing atoms. Energies have no zero-point or thermal part, and no surfaces. A cell's framework is the bonds of the cations on Ti's sites, up to 1.3 times each one's mean length. The cell counts as its phase while it keeps most of the ideal framework's bonds, gains few others, and keeps roughly its shape, so it may be tilted, distorted, or rebuilt around a dopant. Coordinations are Hoppe's effective ones. Other compounds of these elements, which weren't tried, may lie lower.", "known_errors": ["These energies have no check against measurements for such oxides.", "In four cases, finer k-meshes moved these energies by up to 1.5 meV per formula unit (6% of that difference), and HSE06's by up to 4 meV (1% of that one).", "A doped cell is one arrangement, and not an average over them. So the arrangement, and the cell's shape, can decide the sign of a change, and of a trend with the share.", "The learned potential slightly favours polar forms. Of the first 135 cells that were searched again from another seed, two ended lower, by 1 and 4 meV per formula unit. "], "a_formula_unit_could_split_into": {"perovskite CaTiO₃": 0.25, "perovskite LaAlO₃": 0.75}, "its energy over the compounds into which it could split, in meV per formula unit": {"r²SCAN+rVV10": 66.1, "PBEsol": 53.7, "LDA": 64.5, "HSE06": 52.6, "methods_agree_on_the_sign": "yes"}, "each_phase_in_r²SCAN+rVV10": {"perovskite": {"space_group": "Amm2", "a_b_c_A": [3.8, 3.787, 3.8], "volume_per_formula_unit_A3": 54.68, "mean_bond_A_and_coordination": {"Ca": [2.615, 10.2], "La": [2.623, 10.6], "Al": [1.903, 6.0], "Ti": [1.932, 5.9]}, "framework's_bonds": {"ideal": 48, "lost": 0, "new": 0}, "largest_shift_from_an_ideal_site_A": 0.42, "HSE06_gap_eV": 4.37}, "perovskite CaTiO₃": {"space_group": "Pnma", "a_b_c_A": [3.813, 3.813, 3.802], "volume_per_formula_unit_A3": 55.25, "mean_bond_A_and_coordination": {"Ca": [2.462, 7.7], "Ti": [1.953, 6.0]}, "framework's_bonds": {"ideal": 24, "lost": 0, "new": 0}, "largest_shift_from_an_ideal_site_A": 0.44, "HSE06_gap_eV": 3.97}, "perovskite LaAlO₃": {"space_group": "Imma", "a_b_c_A": [3.784, 3.775, 3.784], "volume_per_formula_unit_A3": 54.04, "mean_bond_A_and_coordination": {"La": [2.65, 11.4], "Al": [1.896, 6.0]}, "framework's_bonds": {"ideal": 24, "lost": 0, "new": 0}, "largest_shift_from_an_ideal_site_A": 0.18, "HSE06_gap_eV": 5.15}}, "run_times": ["a search with the learned potential PET-MAD, 3 runs (20 to 40 atoms): 93 to 244 s each on 16 vCPUs (AMD EPYC).", "PBEsol relaxation in VASP, 3 runs (40 atoms): 388 to 467 s each on 32 vCPUs (AMD EPYC).", "PBEsol forces on displaced atoms in VASP, 4 runs (40 atoms): 1,303 to 1,883 s each on 32 vCPUs (AMD EPYC, Intel Xeon).", "r²SCAN+rVV10 relaxation in VASP (40 atoms): 1,296 s on 32 vCPUs (Intel Xeon).", "PBEsol permittivity and Born charges by perturbation theory in VASP, 2 runs (40 atoms): 1,154 to 1,548 s each on 32 vCPUs (Intel Xeon).", "r²SCAN+rVV10 forces on displaced atoms in VASP, 3 runs (40 atoms): 1,043 to 1,579 s each on 32 vCPUs (AMD EPYC, Intel Xeon).", "r²SCAN+rVV10 relaxation under constant forces in VASP (40 atoms): 1,083 s on 32 vCPUs (AMD EPYC).", "r²SCAN+rVV10 levels on a fine mesh in VASP (40 atoms): 537 s on 32 vCPUs (AMD EPYC).", "PBEsol relaxation under constant forces in VASP (40 atoms): 295 s on 32 vCPUs (AMD EPYC).", "PBEsol levels on a fine mesh in VASP, 2 runs (40 atoms): 372 to 400 s each on 32 vCPUs (Intel Xeon).", "LDA relaxation in VASP (40 atoms): 326 s on 32 vCPUs (AMD EPYC).", "LDA forces on displaced atoms in VASP, 2 runs (40 atoms): 170 to 838 s each on 32 vCPUs (Intel Xeon).", "LDA permittivity and Born charges by perturbation theory in VASP (40 atoms): 1,250 s on 32 vCPUs (Intel Xeon).", "LDA relaxation under constant forces in VASP (40 atoms): 283 s on 32 vCPUs (AMD EPYC).", "LDA levels on a fine mesh in VASP (40 atoms): 307 s on 32 vCPUs (Intel Xeon).", "HSE06 single point in VASP, 3 runs (20 to 40 atoms): 255 to 961 s each on 32 vCPUs (AMD EPYC).", "dielectric-dependent hybrid single point in VASP (40 atoms): 567 s on 32 vCPUs (Intel Xeon).", "PBEsol relaxation in VASP, 6 runs (20 atoms): 97 to 380 s each on 16 vCPUs (AMD EPYC, Intel Xeon).", "PBEsol forces on displaced atoms in VASP, 4 runs (20 atoms): 582 to 889 s each on 16 vCPUs (AMD EPYC, Intel Xeon).", "r²SCAN+rVV10 relaxation in VASP, 2 runs (20 atoms): 630 to 671 s each on 16 vCPUs (AMD EPYC).", "PBEsol permittivity and Born charges by perturbation theory in VASP, 2 runs (20 atoms): 805 to 872 s each on 16 vCPUs (AMD EPYC).", "r²SCAN+rVV10 forces on displaced atoms in VASP, 5 runs (20 atoms): 498 to 1,066 s each on 16 vCPUs (AMD EPYC, Intel Xeon).", "LDA relaxation in VASP, 2 runs (20 atoms): 141 to 229 s each on 16 vCPUs (AMD EPYC).", "LDA forces on displaced atoms in VASP, 3 runs (20 atoms): 151 to 623 s each on 16 vCPUs (AMD EPYC).", "PBEsol levels on a fine mesh in VASP, 2 runs (20 atoms): 107 to 130 s each on 16 vCPUs (AMD EPYC, Intel Xeon)."]}